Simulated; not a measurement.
{"material": "R-3m Ba₃V₂O₈(0001) on P6₃/mmc InGaO₃(0001)", "family": "junctions of semiconductors and insulators", "design": {"substrate": "InGaO3", "film": "Ba3V2O8", "fit": 1}, "method": "One abrupt interface between two stoichiometric slabs in vacuum, at 0 K, with the film strained to the substrate. Indices are on the axes of each space group's standard setting. Each crystal was relaxed beforehand in r²SCAN+rVV10 in VASP. The learned potential PET-MAD ranked its faces and endings, and with D3 chose the arrangement, and but for magnetic metals and some other magnets set the film's thinning and inner displacements and each slab's far face, which DFT holds as they are. r²SCAN+rVV10 in our DFT code (PAW, 480 eV, dipole correction) relaxed up to 6 Å on each side of the interface, and the same atoms of each slab alone, for up to three pairs of endings. The values are those of the pair with the highest work of separation less the cost of its two cuts, which is the potential's less what the bare slabs gain in DFT. Band edges are those of the unstrained bulk crystals in HSE06, plus any spin–orbit shift from r²SCAN in VASP, lined up by the atoms' potentials in each slab's middle, and followed to the interface along any field there.", "check_against_measurements": {"summary": "The valence offsets were compared with published measurements on 103 pairs, whatever face was measured, and the conduction offsets on 40, many of them derived from measured gaps. They were 0.91 and 0.93 eV off (root mean square). Half of the valence offsets were within 0.38 eV, but 19 missed by over 1 eV, and the worst by 3.9 eV. Sorted afterwards, those with a face that is said to be made neutral by a partly filled plane, or with a warning of a field, did no better than predicting no change, and those with a gap of over 6 eV were about 1.2 eV off. The work and the dipole are unchecked. About a fifth of the library was added after this comparison: most of its magnets, ordered alloys and semimetals, every crystal of over 24 atoms, and those with Pr, Nd or a noble gas.", "properties": {"valence offset": {"bar": "missed, with a mean error in a change of 0.92 eV, against a bar of 0.35 and 1.76 for predicting no change", "least_change_taken_as_resolved": "0.95 eV"}, "conduction offset": {"bar": "missed, with a mean error in a change of 0.70 eV, against a bar of 0.35 and 1.42 for predicting no change", "least_change_taken_as_resolved": "0.95 eV"}}}, "known_limit": "Our DFT code often warns that a k-mesh, which is shifted off Γ, lacks the crystal's symmetry. For 107 bulk crystals with that warning, the HSE06 gaps were within 0.1 eV of VASP's. Its effect on the slabs is untested.", "warnings": ["Nothing tests how far the two crystals would react in time, or whether this interface could be grown. Other faces, endings or oxygen contents can give very different values."], "caution": "Some of these results are doubtful; see the notes after them.", "substrate": {"formula": "InGaO3", "space_group": "P6_3/mmc", "lattice_lengths_A": [3.322, 3.322, 12.027], "face": "(0001)", "cells_in_the_ending": 2, "outer_planes_before_relaxing": "GaO, O₂ at 2.0 Å", "on_the_relaxed_bare_face": "each element's outermost atom lies at a depth of 0.0 Å for O, 0.7 Å for Ga and 3.5 Å for In", "hse06_gap_eV": 3.3, "r2scan_rvv10_gap_without_spin_orbit_coupling_eV": 2.19, "spin_orbit_coupling_included": true, "bare_ionisation_energy_eV": 8.01, "bare_electron_affinity_eV": 4.71}, "film": {"formula": "Ba3V2O8", "space_group": "R-3m", "lattice_lengths_A": [5.751, 5.751, 21.286], "face": "(0001)", "cells_in_the_ending": 1, "outer_planes_before_relaxing": "Ba, O₃ at 0.6 Å, V at 1.2 Å, BaO₂ at 2.7 Å", "on_the_relaxed_bare_face": "each element's outermost atom lies at a depth of 0.0 Å for Ba, 0.4 Å for O and 1.0 Å for V", "note": "The lattice lengths are the unstrained crystal's, and the bare levels the strained film's.", "hse06_gap_eV": 5.34, "r2scan_rvv10_gap_without_spin_orbit_coupling_eV": 4.16, "spin_orbit_coupling_included": true, "bare_ionisation_energy_eV": 5.46, "bare_electron_affinity_eV": 0.12}, "fit": "2 cells of Ba₃V₂O₈(0001) on 6 of InGaO₃(0001), with [1-210] along [01-10], in 57.3 Å² and 168 atoms; the film is strained by +0.0% and +0.0% in the plane and +0.2% along its normal", "values": {"valence_offset_eV": 2.96, "conduction_offset_eV": 5.01, "work_of_separation_J_per_m2": 0.25, "shortest_distance_across_A": 2.97, "interface_dipole_eV": 0.41, "alignment": "staggered (type II), with the lower conduction edge in InGaO₃ and the higher valence edge in Ba₃V₂O₈"}, "standard_errors": {"valence_offset_eV": 0.2, "conduction_offset_eV": 0.2, "interface_dipole_eV": 0.2}, "definitions": {"valence_offset_eV": "The film's valence edge less the substrate's.", "conduction_offset_eV": "The film's conduction edge less the substrate's.", "work_of_separation_J_per_m2": "The energy to part the interface into two relaxed slabs, with the film still strained.", "shortest_distance_across_A": "The shortest distance between an atom of the substrate and one of the film.", "interface_dipole_eV": "How far joining raises the film's levels against the substrate's, from where a common vacuum level puts them.", "standard_errors": "Rough allowances for tied endings, a field in a slab, charge in r²SCAN's bands or a semimetal's gap on the k-mesh. They aren't statistical, and leave out the method's own error."}, "search": ["the learned potential PET-MAD, with D3's dispersion, relaxed 32 placings, and has a work of separation of 0.51 J/m² for this one", "InGaO₃(0001) is made neutral by a partly filled outer plane, and ends, before relaxing and in 2 cells of its face, in GaO, O₂ at 2.0 Å", "Ba₃V₂O₈ ends, before relaxing and in one cell of its face, in Ba, O₃ at 0.6 Å, V at 1.2 Å, BaO₂ at 2.7 Å"], "other_endings": [], "bonding": "shortest distance across 2.97 Å (Ba–O, the film's atom first); contacts within 1.17 times their covalent radii and 0.7 Å of both atoms' shortest: Ba–O 5.2 per nm² at 2.97–3.03 Å, Ba–Ga 1.7 per nm² at 3.46 Å", "structure": {"cell_A": [[-4.982, -2.877, 0.0], [4.982, -8.63, 0.0], [0.0, 0.0, 56.0]], "symbols": "Ga O O O In In O O Ga O Ga O O O In In O O Ga O Ga O O O In In O O O Ga Ga O O O In In O O Ga O Ga O O O In In O O Ga O Ga O O O In In O O O Ga Ga O O O In In O O Ga O Ga O O O In In O O Ga O Ga O O O In In O O O Ga Ba O O O V O Ba O V O O O Ba Ba O O O V O Ba O V O O O Ba Ba O O O V O Ba O V O O O Ba Ba O O O V O Ba O V O O O Ba Ba O O O V O Ba O V O O O Ba Ba O O O V O Ba O V O O O Ba", "substrate_atoms": 90, "positions_from_the_learned_potential_A": [[0.37, -7.46, 8.28], [-0.4, -5.99, 7.58], [1.62, -4.82, 10.14], [0.04, -7.65, 10.06], [3.28, -5.78, 11.1], [0.03, -5.73, 11.25], [-0.01, -3.84, 12.26], [-1.65, -6.7, 12.18], [-0.0, -3.84, 14.18], [-1.66, -8.63, 14.18], [-1.66, -6.71, 14.18], [-0.0, -5.75, 14.18], [-0.0, -3.84, 16.13], [-1.66, -6.71, 16.13], [-1.66, -8.63, 17.18], [-0.0, -5.75, 17.18], [1.66, -4.79, 18.24], [-0.0, -7.67, 18.24], [1.66, -4.79, 20.19], [-1.66, -8.63, 20.19], [-0.0, -7.67, 20.19], [-0.0, -5.75, 20.19], [1.6, -4.78, 22.14], [-0.0, -7.71, 22.18], [3.3, -5.82, 23.08], [-0.01, -5.8, 23.24], [0.02, -3.39, 24.44], [-1.7, -6.9, 24.31], [3.23, -6.37, 26.55], [2.68, -4.73, 25.96], [-1.29, -4.58, 8.28], [-2.06, -3.11, 7.58], [-0.04, -1.94, 10.14], [-1.62, -4.77, 10.06], [1.62, -2.9, 11.1], [-1.63, -2.86, 11.25], [3.31, -9.59, 12.26], [-3.31, -3.83, 12.18], [-1.66, -0.96, 14.18], [1.66, -2.88, 14.18], [-3.32, -3.84, 14.18], [-1.66, -2.88, 14.18], [-1.66, -0.96, 16.13], [-3.32, -3.84, 16.13], [1.66, -2.88, 17.18], [-1.66, -2.88, 17.18], [-0.0, -1.92, 18.24], [-1.66, -4.79, 18.24], [-0.0, -1.92, 20.19], [1.66, -2.88, 20.19], [-1.66, -4.79, 20.19], [-1.66, -2.88, 20.19], [-0.06, -1.93, 22.12], [-1.57, -4.77, 22.24], [-3.31, -5.76, 23.02], [-1.68, -2.82, 23.35], [3.36, -9.22, 24.42], [-3.35, -3.96, 24.23], [1.79, -3.29, 26.61], [0.74, -2.06, 25.67], [-2.95, -1.71, 8.28], [1.26, -8.86, 7.58], [3.28, -7.69, 10.14], [1.7, -10.52, 10.06], [4.94, -8.65, 11.1], [1.69, -8.61, 11.25], [1.65, -6.72, 12.26], [0.01, -9.58, 12.18], [1.66, -6.71, 14.18], [0.0, 0.0, 14.18], [-0.0, -9.59, 14.18], [1.66, -8.63, 14.18], [1.66, -6.71, 16.13], [-0.0, -9.59, 16.13], [0.0, 0.0, 17.18], [1.66, -8.63, 17.18], [3.32, -7.67, 18.24], [1.66, -10.55, 18.24], [3.32, -7.67, 20.19], [0.0, 0.0, 20.19], [1.66, -10.55, 20.19], [1.66, -8.63, 20.19], [3.28, -7.7, 22.11], [-3.25, -1.88, 22.23], [-4.96, -2.88, 23.01], [1.63, -8.58, 23.36], [1.62, -6.57, 24.25], [-0.05, -9.74, 24.3], [0.11, -0.58, 26.56], [4.13, -7.85, 25.76], [-1.6, -7.19, 48.42], [3.43, -7.19, 47.95], [0.83, -8.68, 47.96], [-4.14, -2.82, 47.98], [0.05, -10.07, 47.37], [-1.62, -1.43, 45.96], [1.7, -7.18, 45.88], [0.07, -10.08, 45.66], [-1.62, -1.43, 44.25], [-0.02, -7.2, 43.67], [2.59, -5.71, 43.68], [2.56, -8.65, 43.68], [0.04, -10.06, 43.1], [1.71, -7.19, 41.47], [1.77, -10.05, 40.89], [4.14, -8.65, 40.89], [-0.82, -8.59, 40.89], [-1.61, -1.44, 40.3], [1.69, -7.18, 38.87], [0.04, -10.06, 38.73], [-1.61, -7.19, 38.59], [1.7, -7.18, 37.16], [3.3, -7.2, 36.56], [0.93, -8.59, 36.57], [0.9, -5.78, 36.57], [-1.63, -1.43, 35.99], [0.05, -10.06, 34.36], [0.11, -7.17, 33.78], [2.48, -5.78, 33.78], [2.5, -8.59, 33.78], [1.71, -7.19, 33.19], [0.13, -9.99, 31.84], [-1.67, -1.47, 31.55], [1.69, -7.18, 31.5], [0.05, -10.04, 30.13], [1.61, -10.29, 29.5], [4.0, -8.42, 29.61], [-0.55, -8.56, 29.53], [1.73, -7.13, 28.96], [-1.6, -1.44, 48.42], [-1.55, -4.32, 47.95], [0.83, -2.92, 47.96], [0.84, -5.69, 47.98], [0.05, -4.31, 47.37], [-1.62, -7.18, 45.96], [-3.28, -4.3, 45.88], [0.07, -4.33, 45.66], [-1.62, -7.18, 44.25], [-0.02, -1.45, 43.67], [-2.4, -2.84, 43.68], [-2.42, -5.78, 43.68], [0.04, -4.3, 43.1], [-3.27, -4.31, 41.47], [1.77, -4.3, 40.89], [-0.85, -5.78, 40.89], [-0.82, -2.84, 40.89], [-1.61, -7.19, 40.3], [-3.29, -4.3, 38.87], [0.04, -4.31, 38.73], [-1.61, -1.44, 38.59], [-3.29, -4.3, 37.16], [-1.69, -4.32, 36.56], [0.93, -2.84, 36.57], [-4.08, -2.9, 36.57], [-1.63, -7.18, 35.99], [0.05, -4.31, 34.36], [0.11, -1.42, 33.78], [-2.51, -2.9, 33.78], [-2.48, -5.72, 33.78], [-3.27, -4.31, 33.19], [-0.17, -4.38, 31.83], [-1.53, -7.13, 31.57], [-3.3, -4.33, 31.5], [0.01, -4.32, 30.12], [1.64, -4.5, 29.66], [-0.86, -5.61, 29.43], [-0.59, -2.85, 29.52], [-3.34, -4.34, 28.92]], "relaxed_positions_A": [[0.37, -7.46, 8.28], [-0.4, -5.99, 7.58], [1.62, -4.82, 10.14], [0.04, -7.65, 10.06], [3.28, -5.78, 11.1], [0.03, -5.73, 11.25], [-0.01, -3.84, 12.26], [-1.65, -6.7, 12.18], [0.0, -3.84, 14.18], [-1.66, -8.63, 14.18], [-1.66, -6.71, 14.18], [0.0, -5.75, 14.18], [0.0, -3.84, 16.13], [-1.66, -6.71, 16.13], [-1.66, -8.63, 17.18], [0.0, -5.75, 17.18], [1.66, -4.79, 18.24], [0.0, -7.67, 18.24], [1.66, -4.79, 20.19], [-1.66, -8.63, 20.19], [0.0, -7.67, 20.19], [0.0, -5.75, 20.19], [1.61, -4.78, 22.13], [-0.03, -7.71, 22.16], [3.28, -5.83, 23.12], [-0.03, -5.8, 23.26], [0.03, -3.38, 24.46], [-1.7, -6.89, 24.32], [3.24, -6.33, 26.51], [2.72, -4.66, 26.04], [-1.29, -4.58, 8.28], [-2.06, -3.11, 7.58], [-0.04, -1.94, 10.14], [-1.62, -4.77, 10.06], [1.62, -2.9, 11.1], [-1.63, -2.86, 11.25], [3.31, -9.59, 12.26], [-3.31, -3.83, 12.18], [-1.66, -0.96, 14.18], [1.66, -2.88, 14.18], [-3.32, -3.84, 14.18], [-1.66, -2.88, 14.18], [-1.66, -0.96, 16.13], [-3.32, -3.84, 16.13], [1.66, -2.88, 17.18], [-1.66, -2.88, 17.18], [0.0, -1.92, 18.24], [-1.66, -4.79, 18.24], [0.0, -1.92, 20.19], [1.66, -2.88, 20.19], [-1.66, -4.79, 20.19], [-1.66, -2.88, 20.19], [-0.05, -1.94, 22.11], [-1.58, -4.77, 22.23], [-3.31, -5.77, 23.04], [-1.69, -2.8, 23.39], [3.35, -9.27, 24.38], [-3.35, -3.95, 24.22], [1.84, -3.2, 26.61], [0.75, -2.04, 25.69], [-2.95, -1.71, 8.28], [1.26, -8.86, 7.58], [3.28, -7.69, 10.14], [1.7, -10.52, 10.06], [4.94, -8.65, 11.1], [1.69, -8.61, 11.25], [1.65, -6.72, 12.26], [0.01, -9.58, 12.18], [1.66, -6.71, 14.18], [0.0, 0.0, 14.18], [0.0, -9.59, 14.18], [1.66, -8.63, 14.18], [1.66, -6.71, 16.13], [0.0, -9.59, 16.13], [0.0, 0.0, 17.18], [1.66, -8.63, 17.18], [3.32, -7.67, 18.24], [1.66, -10.55, 18.24], [3.32, -7.67, 20.19], [0.0, 0.0, 20.19], [1.66, -10.55, 20.19], [1.66, -8.63, 20.19], [3.29, -7.69, 22.1], [-3.26, -1.89, 22.2], [-4.97, -2.9, 23.02], [1.62, -8.6, 23.33], [1.6, -6.63, 24.22], [-0.06, -9.75, 24.29], [0.1, -0.56, 26.53], [4.14, -7.81, 25.78], [-1.59, -7.18, 48.41], [3.44, -7.19, 47.93], [0.85, -8.67, 47.95], [-4.12, -2.81, 47.96], [0.06, -10.06, 47.35], [-1.61, -1.42, 45.95], [1.72, -7.17, 45.87], [0.09, -10.08, 45.64], [-1.61, -1.42, 44.24], [-0.01, -7.19, 43.66], [2.6, -5.71, 43.67], [2.58, -8.65, 43.66], [0.05, -10.05, 43.09], [1.72, -7.18, 41.45], [1.78, -10.04, 40.88], [4.15, -8.65, 40.88], [-0.8, -8.59, 40.87], [-1.6, -1.43, 40.28], [1.71, -7.17, 38.85], [0.06, -10.05, 38.71], [-1.59, -7.18, 38.58], [1.71, -7.17, 37.15], [3.31, -7.19, 36.55], [0.94, -8.58, 36.56], [0.92, -5.77, 36.55], [-1.61, -1.42, 35.98], [0.06, -10.06, 34.34], [0.12, -7.17, 33.77], [2.49, -5.77, 33.77], [2.52, -8.59, 33.76], [1.73, -7.18, 33.19], [0.12, -9.99, 31.78], [-1.62, -1.45, 31.57], [1.72, -7.18, 31.48], [0.07, -10.02, 30.07], [1.65, -10.16, 29.44], [4.11, -8.46, 29.52], [-0.62, -8.58, 29.47], [1.75, -7.17, 28.99], [-1.59, -1.43, 48.41], [-1.54, -4.31, 47.93], [0.85, -2.92, 47.95], [0.86, -5.69, 47.96], [0.06, -4.31, 47.35], [-1.61, -7.18, 45.95], [-3.27, -4.3, 45.87], [0.09, -4.32, 45.64], [-1.61, -7.17, 44.24], [-0.01, -1.44, 43.66], [-2.38, -2.83, 43.67], [-2.4, -5.77, 43.66], [0.05, -4.3, 43.09], [-3.26, -4.3, 41.45], [1.78, -4.29, 40.88], [-0.83, -5.77, 40.88], [-0.8, -2.83, 40.87], [-1.6, -7.18, 40.28], [-3.27, -4.29, 38.85], [0.06, -4.3, 38.71], [-1.59, -1.43, 38.58], [-3.27, -4.3, 37.15], [-1.67, -4.32, 36.55], [0.94, -2.83, 36.56], [-4.06, -2.89, 36.55], [-1.61, -7.17, 35.98], [0.06, -4.3, 34.34], [0.12, -1.41, 33.77], [-2.49, -2.89, 33.77], [-2.46, -5.71, 33.76], [-3.26, -4.3, 33.19], [-0.07, -4.36, 31.74], [-1.55, -7.14, 31.57], [-3.28, -4.31, 31.48], [0.04, -4.32, 30.03], [1.67, -4.46, 29.52], [-0.82, -5.64, 29.37], [-0.62, -2.87, 29.44], [-3.29, -4.28, 28.97]], "largest_force_eV_per_A": 0.052}, "notes_on_the_results": {"warnings": ["The slab of InGaO₃ carries a field, by which its levels are put 0.29 eV lower at the interface than in its middle. The values are less sure for that.", "InGaO₃'s bare levels, and so the dipole, are those of its partly filled plane, and may be far from a real surface's. So may the line-up, where the crystals hardly bond.", "In r²SCAN's narrower gaps the two crystals' bands overlap, so charge that passes between them may make the offsets too small.", "The joined cell has rearranged, moving an atom of Ga in InGaO₃ by 1.5 Å, and another search could end elsewhere."]}, "run_times": ["structure search with the learned potential PET-MAD and D3 (168 atoms): 467 s on 16 vCPUs (AMD EPYC).", "r²SCAN+rVV10 potentials and edges of a bulk crystal in our DFT code, 2 runs (10 to 13 atoms): 6 s each on 16 vCPUs (AMD EPYC).", "HSE06 band edges of a bulk crystal in our DFT code, 2 runs (10 to 13 atoms): 8 to 21 s each on 16 vCPUs (AMD EPYC).", "r²SCAN+rVV10 relaxation of a slab in our DFT code, 3 runs (78 to 168 atoms): 91 to 638 s each on 16 vCPUs (AMD EPYC, Intel Xeon).", "r²SCAN+rVV10 single point of a slab in our DFT code, 3 runs (78 to 168 atoms): 24 to 205 s each on 16 vCPUs (AMD EPYC)."]}